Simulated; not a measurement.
{"formula": "Pd12Pt6Sn", "space_group": "R-3", "property": "orbital make-up of the electronic states", "method": {"name": "r²SCAN, with Löwdin's projections of the states", "program": "our DFT code", "known_error": "In our tests on 61 crystals, our DFT code and VASP agreed within 0.05 eV on a centre and 1 point on a share nine times in ten, but another choice of orbitals often changes a share by 10 to 60% of itself, and typically moves a centre by 0.1 eV, or by 0.3 for an early metal's d and 0.7 for a metal's p."}, "notes": ["Our DFT code projects the states on free atoms' orbitals, made orthogonal by Löwdin's method, and our own script averages over energy, so counts and shares are approximate.", "A shell's centre is the mean energy of the middle 80% of its filled states, over all its element's atoms, and its marks are the means around their 10% and 90% points. Its count includes its share of the bonds, so a formally empty shell has one too.", "Energies are from the Fermi level, and states are counted down to −12 eV, or −17 for Sn 5s and Sn 5p. A shell may have gaps between its marks, so its centre is a mean and needn't be a level. Weight in a distant band can pull a mark far out, and the centre too.", "Densities of states are of both spins, and are converged to about 5%, except beside narrow peaks and in dips. Those at the Fermi level are averaged over about 0.1 eV, so beside a steep edge they take in its tail.", "The rest of the states lies in shells that aren't named, such as most elements' outer s, or in no orbital, as between the atoms. Most metals' empty p shells aren't projected on, so their neighbours' counts and shares take in part of that weight.", "These states are calculated without spin–orbit coupling, which would split Pt 5d and Sn 5p."], "caution": "The crystal's structure or ground state is in some doubt; see the notes after the results.", "values": {"filled_shells": {"Pd 4d": {"electrons_per_atom": 9.3, "centre_eV": -2.71, "lower_mark_eV": -5.0, "upper_mark_eV": -0.6}, "Pt 5d": {"electrons_per_atom": 8.9, "centre_eV": -3.02, "lower_mark_eV": -5.3, "upper_mark_eV": -0.5}, "Sn 5s": {"electrons_per_atom": 1.3, "centre_eV": -8.38, "lower_mark_eV": -9.3, "upper_mark_eV": -2.5}, "Sn 5p": {"electrons_per_atom": 2.5, "centre_eV": -4.28, "lower_mark_eV": -5.9, "upper_mark_eV": -1.5}}, "states_at_the_fermi_level_per_eV_per_atom": 1.4, "mean_states_per_eV_per_atom_in_ranges_from_the_fermi_level": {"−1.5 to 0 eV": 1.54, "−0.3 to 0 eV": 1.69, "0 to 0.3 eV": 1.01, "0 to 1.5 eV": 0.46}, "shares_at_the_fermi_level_percent": {"Pd 4d": 55, "Pt 5d": 40, "Sn 5p": 1, "the rest": 4}, "states_at_the_fermi_level_per_eV_per_atom_of_its_element": {"Pd 4d": 1.22, "Pt 5d": 1.76, "Sn 5s": 0.084, "Sn 5p": 0.19}}, "structure": {"cell": {"a": 12.117, "c": 6.821}, "sites": [["Pd", "18f", 0.0173, 0.1402, 0.6655], ["Pd", "18f", 0.0697, 0.5598, 0.6683], ["Pt", "18f", 0.0358, 0.2821, 0.3287], ["Sn", "3a", 0, 0, 0]], "relaxed_in": "r²SCAN", "starting_structure": "a guess, made by putting other elements into another crystal's structure, and relaxing or resizing it with learned potentials"}, "ground_state": {"method": "r²SCAN", "program": "our DFT code", "energy_above_hull_meV_per_atom": 6, "magnetic_order": "ferromagnetic", "kind_of_order_is_decided_in_this_method": false}, "notes_on_the_results": {"notes": ["Within 1.5 eV of the Fermi level the density of states, per eV and atom and averaged over about 0.1 eV, is highest (1.75) at −0.20 eV. Within 1.5 eV of the Fermi level it is lowest (0.27) at +1.30 eV.", "The remaining notes are on the crystal's structure and ground state.", "The magnetic order is undecided, since the lowest states are too close to rank with confidence. DFT often gives a metal weak moments that the real one lacks, so this one's may not be real.", "The moments vanish in a run with spin–orbit coupling, so the magnetic order that is given may exist only without it."]}, "run_times": {"this_property": ["Our DFT code, r²SCAN single point with density of states (19 atoms, 6×6×6 k-mesh, 12×12×12 k-mesh for the density of states, spin-polarised): 6.7 min on 16 vCPUs (Intel Xeon)."]}}